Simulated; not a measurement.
{"formula": "GdY3S6", "space_group": "P2_1/m", "property": "band gap", "method": {"name": "HSE06, without phonons or spin–orbit coupling", "program": "dft", "known_error": "In our tests on 150 semiconductors to which it gave 1 to 4 eV, HSE06 missed the measured gap by 0.3 eV on average, and was up to about 1 eV too narrow in ionic ones."}, "notes": ["HSE06 with spin–orbit coupling isn't set up here for magnets.", "The remaining notes are on the crystal's structure and ground state.", "r²SCAN can choose the wrong magnetic order, or give one to a crystal that really has none."], "caution": "The crystal's structure or ground state is in some doubt; see the notes after the results.", "values": {"band_gap_eV": 1.85, "gap_type": "direct", "valence_top_at": "Γ", "conduction_bottom_at": "Γ", "least_direct_gap_eV": 1.85, "band_gap_with_spin_orbit_eV": null}, "structure": {"cell": {"a": 11.037, "b": 3.96, "c": 11.304, "beta": 108.68}, "sites": [["Gd", "2e", 0.0455, 0.25, 0.1911], ["Y", "2e", 0.1611, 0.25, 0.5845], ["Y", "2e", 0.4348, 0.25, 0.3317], ["Y", "2e", 0.682, 0.25, 0.0031], ["S", "2e", 0.112, 0.25, 0.9622], ["S", "2e", 0.3975, 0.25, 0.5623], ["S", "2e", 0.4771, 0.25, 0.1124], ["S", "2e", 0.7428, 0.25, 0.7756], ["S", "2e", 0.8081, 0.25, 0.2509], ["S", "2e", 0.9183, 0.25, 0.5972]], "relaxed_in": "r²SCAN", "starting_structure": "a guess, made by putting other elements into another crystal's structure, and relaxing or resizing it with learned potentials"}, "ground_state": {"method": "r²SCAN", "program": "dft", "energy_above_hull_meV_per_atom": 3, "band_gap_eV": 1.37, "magnetic_order": "ferromagnetic", "kind_of_order_is_decided_in_this_method": false}, "notes_on_the_results": {"notes": ["Both edges belong to the majority spin.", "The remaining notes are on the crystal's structure and ground state.", "The magnetic order is undecided, since the lowest states are too close to rank with confidence."]}, "run_times": {"this_property": ["HSE06 single point with band energies (20 atoms, 18 k-points, bands at 3 k-points, spin-polarised): 28 s on 16 vCPUs (AMD EPYC).", "PBEsol+U single point (20 atoms, 8 k-points, spin-polarised): 17 s on 4 vCPUs (Intel Xeon).", "HSE06 single point (20 atoms, 18 k-points, spin-polarised): 49 s on 16 vCPUs (Intel Xeon).", "Together these used 22 vCPU-minutes."]}}